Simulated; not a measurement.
{"material": "amorphous Fe₅₉Mn₁₇Ta₁₆Mo₈", "family": "amorphous alloys with manganese", "design": {"base": "Fe", "second": "Ta", "second_percent": 16, "third": "Mn", "third_percent": 17, "fourth": "Mo", "fourth_percent": 8}, "nominal_atomic_percent": {"Fe": 59.0, "Mn": 17.0, "Mo": 8.0, "Ta": 16.0}, "method": "One cell of this glass, which learned potentials quenched from the melt and DFT then relaxed. One cell's values scatter about the glass's. So fast a quench leaves more disorder than a real glass has, and the composition may really crystallise or unmix. VASP then calculated the cells in r²SCAN at one k-point, with collinear spin from a ferromagnetic start. A cell counts as relaxed if no force is over 0.15 eV/Å. A learned potential proposes how the ions follow a strain, and directions in which it slides are pinned. That can leave one cell's modulus a fifth too high. The moduli are Voigt's averages, an upper bound. Neighbours are counted within the mean of their solid-angle shells, and their means are over the atoms. The mean bond length averages each kind of bond's median. The formation energy is from the elements' crystals and molecules, whose runs had their own cutoff and k-meshes, with no correction. Manganese's is antiferromagnetic γ-Mn, which r²SCAN put 0.12 eV per atom below the one collinear state that was tried of its real form, α-Mn.", "check_against_measurements": {"summary": "No magnetisation of this sort of alloy was compared with measurement. The spins were held collinear, and each calculation started from a ferromagnet. No other arrangement was tried, so this may not be even the calculation's own lowest state. A real alloy of this sort may be non-collinear, a spin glass or not ferromagnetic at all, so its magnetisation may be far lower, and its density and stiffness may differ with that.", "properties": {}}, "caution": "Some of these results are doubtful; see the notes after them.", "atoms_in_the_cell": {"Fe": 60, "Mn": 18, "Mo": 8, "Ta": 16}, "density_g_per_cm3": 9.683, "youngs_modulus_gpa": 126.953, "mean_coordination": 12.961, "mean_bond_length_angstrom": 2.703, "formation_energy_ev_per_atom": 0.165, "bulk_modulus_gpa": 168.595, "shear_modulus_gpa": 46.181, "failures": ["The run was lost."], "structure_from_the_learned_potential": {"cubic_cell_side_angstrom": 11.118, "positions_angstrom": {"Fe": [[6.939, 2.093, 5.445], [2.235, 9.085, 4.398], [2.047, 2.285, 9.888], [7.02, 7.403, 7.13], [1.072, 8.962, 8.663], [6.624, 10.513, 1.665], [6.541, 10.815, 10.397], [5.171, 0.451, 6.533], [5.243, 3.294, 7.507], [2.801, 7.674, 6.739], [7.016, 9.993, 8.243], [4.708, 10.723, 8.677], [2.198, 3.265, 5.397], [10.43, 5.777, 4.323], [2.378, 6.206, 8.532], [4.522, 1.721, 9.798], [10.632, 10.592, 7.013], [5.855, 8.238, 1.021], [7.939, 7.175, 4.523], [4.945, 8.916, 7.263], [9.89, 4.738, 0.2], [0.282, 5.857, 1.94], [2.89, 0.992, 0.649], [0.408, 8.127, 6.327], [0.862, 1.369, 6.21], [3.482, 3.465, 0.202], [1.272, 4.307, 3.553], [0.819, 5.651, 6.533], [8.133, 8.26, 1.994], [10.031, 3.586, 2.758], [3.384, 8.534, 9.203], [0.793, 1.975, 3.886], [6.162, 8.868, 3.377], [3.604, 4.094, 8.956], [9.367, 8.796, 5.571], [9.968, 2.075, 7.604], [3.184, 1.806, 7.467], [10.331, 0.973, 2.426], [10.089, 4.477, 8.341], [7.381, 1.723, 11.089], [5.92, 3.713, 10.42], [1.536, 0.153, 2.412], [4.028, 4.913, 3.966], [4.763, 6.46, 7.866], [8.838, 10.875, 0.876], [8.216, 3.52, 6.91], [10.637, 9.64, 10.285], [10.26, 7.961, 3.35], [10.664, 3.692, 5.626], [10.794, 2.742, 9.91], [3.443, 5.015, 6.451], [0.72, 0.79, 8.575], [5.134, 4.486, 1.532], [4.359, 9.639, 4.982], [7.638, 3.849, 1.468], [8.386, 3.525, 9.757], [8.373, 0.312, 6.725], [0.323, 0.641, 0.091], [2.883, 0.678, 4.746], [4.491, 2.709, 5.288]], "Mn": [[6.776, 5.192, 8.547], [4.056, 7.531, 2.879], [8.255, 4.217, 4.263], [2.606, 11.086, 9.584], [3.307, 2.585, 2.879], [10.717, 9.826, 1.75], [1.355, 4.781, 10.4], [4.44, 10.239, 11.018], [8.97, 5.889, 2.357], [8.589, 10.279, 3.54], [5.954, 8.026, 9.525], [1.602, 7.251, 10.773], [5.943, 3.354, 3.467], [1.839, 9.745, 0.184], [8.009, 8.909, 10.604], [3.614, 8.068, 0.553], [9.482, 2.264, 0.637], [8.648, 6.462, 9.248]], "Mo": [[7.863, 1.687, 2.759], [1.271, 3.585, 7.847], [11.086, 6.637, 8.839], [4.27, 6.06, 10.418], [5.622, 0.636, 3.934], [4.946, 7.251, 5.248], [1.499, 8.283, 2.164], [9.478, 1.663, 4.912]], "Ta": [[1.941, 6.568, 4.422], [0.179, 10.408, 4.481], [9.21, 0.422, 9.502], [2.76, 5.492, 1.653], [6.861, 1.701, 8.404], [7.268, 6.102, 0.152], [2.424, 10.298, 6.885], [6.264, 4.919, 5.782], [3.888, 10.217, 2.386], [5.303, 1.747, 1.264], [9.158, 6.03, 6.526], [10.065, 7.498, 0.431], [6.92, 9.561, 5.669], [1.0, 2.942, 1.277], [9.219, 8.732, 8.178], [6.391, 6.077, 2.928]]}}, "structure_relaxed_by_dft": {"cubic_cell_side_angstrom": 11.113, "positions_angstrom": {"Fe": [[6.911, 2.129, 5.479], [2.166, 9.168, 4.438], [2.061, 2.263, 9.881], [7.044, 7.429, 7.138], [1.097, 8.792, 8.593], [6.64, 10.502, 1.652], [6.656, 10.83, 10.295], [5.063, 0.478, 6.47], [5.248, 3.25, 7.483], [2.775, 7.672, 6.7], [7.069, 10.008, 8.137], [4.836, 10.69, 8.618], [2.188, 3.234, 5.427], [10.509, 5.718, 4.353], [2.377, 6.164, 8.442], [4.503, 1.638, 9.783], [10.628, 10.531, 7.107], [5.934, 8.246, 0.993], [7.952, 7.298, 4.501], [4.891, 8.858, 7.263], [9.979, 4.829, 0.08], [0.316, 5.817, 1.95], [2.837, 1.003, 0.645], [0.367, 8.086, 6.249], [0.8, 1.354, 6.243], [3.513, 3.391, 0.255], [1.294, 4.35, 3.62], [0.857, 5.611, 6.431], [8.14, 8.219, 2.057], [10.124, 3.553, 2.886], [3.358, 8.468, 9.14], [0.82, 1.99, 3.913], [6.116, 8.894, 3.358], [3.607, 4.01, 8.927], [9.283, 8.918, 5.711], [9.889, 2.057, 7.596], [3.163, 1.804, 7.46], [10.337, 0.968, 2.477], [10.015, 4.473, 8.264], [7.294, 1.784, 11.101], [5.836, 3.665, 10.337], [1.522, 0.192, 2.46], [4.023, 4.924, 3.992], [4.738, 6.419, 7.894], [8.781, 11.045, 0.866], [8.23, 3.537, 6.878], [10.758, 9.719, 10.147], [10.258, 7.917, 3.516], [10.68, 3.66, 5.641], [10.818, 2.814, 9.839], [3.48, 4.947, 6.454], [0.618, 0.88, 8.583], [5.134, 4.532, 1.461], [4.304, 9.623, 5.01], [7.537, 3.817, 1.377], [8.387, 3.485, 9.739], [8.426, 0.302, 6.645], [0.307, 0.707, 0.095], [2.857, 0.672, 4.789], [4.479, 2.687, 5.31]], "Mn": [[6.807, 5.1, 8.444], [4.004, 7.592, 2.95], [8.311, 4.229, 4.356], [2.571, 10.981, 9.408], [3.297, 2.573, 2.917], [10.616, 9.736, 1.748], [1.457, 4.725, 10.37], [4.441, 10.287, 11.001], [8.932, 5.797, 2.314], [8.528, 10.302, 3.569], [5.94, 8.045, 9.513], [1.579, 7.218, 10.812], [5.969, 3.379, 3.436], [1.833, 9.772, 0.342], [8.11, 8.901, 10.702], [3.666, 8.066, 0.564], [9.524, 2.396, 0.696], [8.714, 6.449, 9.286]], "Mo": [[7.86, 1.711, 2.727], [1.227, 3.562, 7.85], [11.108, 6.541, 8.799], [4.182, 5.974, 10.446], [5.654, 0.635, 3.898], [5.081, 7.216, 5.257], [1.513, 8.274, 2.257], [9.423, 1.674, 4.872]], "Ta": [[2.015, 6.621, 4.425], [0.107, 10.447, 4.483], [9.19, 0.44, 9.502], [2.791, 5.498, 1.667], [6.907, 1.693, 8.375], [7.155, 6.062, 0.107], [2.331, 10.278, 6.882], [6.233, 4.919, 5.733], [3.881, 10.293, 2.47], [5.287, 1.693, 1.301], [9.201, 6.096, 6.51], [10.093, 7.494, 0.41], [6.803, 9.636, 5.634], [0.994, 2.958, 1.29], [9.324, 8.681, 8.248], [6.329, 6.13, 2.937]]}}, "notes_on_the_results": {"known_limit": "This method's moduli of metallic glasses are probably too high for r²SCAN, because DFT's stresses are taken along the ions' moves that a learned potential proposes. "}, "run_times": ["melt and quench on the learned potential PET-OMat-S 1.0 (with VASP's single points, to correct its pressure), 4 runs (98 to 102 atoms): 2,682 to 3,798 s each on 16 vCPUs (AMD EPYC, Intel Xeon).", "r²SCAN relaxation in VASP, 4 runs (98 to 102 atoms): 3,800 to 21,439 s each on 16 vCPUs (AMD EPYC, Intel Xeon).", "r²SCAN elastic constants in VASP, 3 runs (98 to 102 atoms): 6,219 to 11,187 s each on 16 vCPUs (AMD EPYC).", "r²SCAN elastic constants in VASP, with no result: 658 s on 16 vCPUs (AMD EPYC).", "a step, with no result as it stopped with an error, 8 runs: 466 to 1,078 s each on 16 vCPUs (AMD EPYC, Intel Xeon)."]}